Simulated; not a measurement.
{"material": "P6₃/mmc La(0001) on I-42d ZnGeAs₂(101)", "family": "metals on semiconductors and insulators", "design": {"substrate": "ZnGeAs2", "film": "La", "fit": 1}, "method": "One abrupt interface between two stoichiometric slabs in vacuum, at 0 K, with the film strained to the substrate. Indices are on the axes of each space group's standard setting. Each crystal was relaxed beforehand in r²SCAN+rVV10 in VASP. The learned potential PET-MAD ranked its faces and endings, and with D3 chose the arrangement, and but for magnetic metals and some other magnets set the film's thinning and inner displacements and each slab's far face, which DFT holds as they are. r²SCAN+rVV10 in our DFT code (PAW, 480 eV, dipole correction) relaxed up to 6 Å on each side of the interface, and the same atoms of each slab alone, for up to three pairs of endings. The values are those of the pair with the highest work of separation less the cost of its two cuts, which is the potential's less what the bare slabs gain in DFT. Band edges are those of the unstrained bulk crystals in HSE06, plus any spin–orbit shift from r²SCAN in VASP, lined up by the atoms' potentials in each slab's middle, and followed to the interface along any field there.", "check_against_measurements": {"summary": "The barriers were compared with published measurements on 249 pairs, whatever face was measured and with a pair's two barriers related by its measured gap, and were 0.45 eV off for electrons and 0.53 for holes (root mean square), with the largest misses on wide gaps. Their differences between two substrates under one metal beat predicting none, though for electrons only narrowly without the gaps of over 5 eV, but those between two metals on one substrate didn't: they were 0.44 eV off against 0.38, though 70% of those measured at 0.2 eV or more had the right sign. The works were compared with those of 62 pairs, mostly from liquid drops on ceramics or glass and then raised by 28% (the median by which the solid metals' calculated surface energies exceed their liquids' measured surface tensions), and were 0.76 J/m² too high on average, most of all on nitrides, SiC and diamond, and their differences were worse than predicting none (1.04 against 0.54 J/m²). The dipole is unchecked. Where two metals' barriers were calculated to differ by 0.65 eV or more, the measured difference was typically a third of that, so a ranking of metals is the calculation's, and may not hold in real contacts. The 25 electron barriers that were calculated at 0.6 eV or less, with 1.5 eV or more for holes, were 0.5 eV too low on average. About a fifth of the library was added after this comparison: most of its magnets, ordered alloys and semimetals, every crystal of over 24 atoms, and those with Pr, Nd or a noble gas. Eleven electron barriers with those metals, seven of them Cr's, were then 0.77 eV off, or 0.43 without Cr on BN, which was 2.2 eV too low. Three more were stopped unfinished.", "properties": {"electron barrier": {"bar": "missed, with an error in a change of substrate of 0.63 eV, against a bar of 0.40 and 1.31 for predicting no change", "least_change_taken_as_resolved": "0.65 eV"}, "hole barrier": {"bar": "missed, with an error in a change of substrate of 0.80 eV, against a bar of 0.40 and 1.71 for predicting no change", "least_change_taken_as_resolved": "0.8 eV"}}, "failed": {"a barrier's change between two metals on one substrate": "an error of 0.44 eV, against a bar of 0.40 and 0.38 for predicting no change", "work of separation": "an error in a change of 1.04 J/m², against a bar of 0.45 and 0.54 for predicting no change"}}, "known_limit": "Against measurements of liquid metals on crystals with a gap, this method's works of separation did worse than predicting no change. They are those of ideal, clean faces, and can be many times the measured ones, above all on diamond, SiC and nitrides. Our DFT code often warns that a k-mesh, which is shifted off Γ, lacks the crystal's symmetry. For 107 bulk crystals with that warning, the HSE06 gaps were within 0.1 eV of VASP's. Its effect on the slabs is untested.", "warnings": ["Nothing tests how far the two crystals would react in time, or whether this interface could be grown. Other faces, endings or oxygen contents can give very different values."], "caution": "Some of these results are doubtful; see the notes after them.", "substrate": {"formula": "ZnGeAs2", "space_group": "I-42d", "lattice_lengths_A": [5.655, 5.655, 11.166], "face": "(101)", "cells_in_the_ending": 2, "outer_planes_before_relaxing": "Zn, As at 0.6 Å, Zn at 1.3 Å, As₂ at 1.9 Å", "on_the_relaxed_bare_face": "each element's outermost atom lies at a depth of 0.0 Å for As, 0.5 Å for Zn and 2.1 Å for Ge", "hse06_gap_eV": 1.02, "r2scan_rvv10_gap_without_spin_orbit_coupling_eV": 0.65, "spin_orbit_coupling_included": true, "bare_ionisation_energy_eV": 4.98, "bare_electron_affinity_eV": 3.95}, "film": {"formula": "La", "space_group": "P6_3/mmc", "lattice_lengths_A": [3.75, 3.75, 11.956], "face": "(0001)", "cells_in_the_ending": 1, "outer_planes_before_relaxing": "La, La at 3.0 Å", "note": "The lattice lengths are the unstrained crystal's, and the bare levels the strained film's.", "bare_work_function_eV": 3.38}, "fit": "12 cells of La(0001) on 4 of ZnGeAs₂(101), with [1-210] along [010], in 141.6 Å² and 208 atoms; the film is strained by +0.5% and −3.7% in the plane and +2.0% along its normal", "values": {"electron_barrier_eV": 0.63, "hole_barrier_eV": 0.39, "work_of_separation_J_per_m2": 2.17, "shortest_distance_across_A": 2.82, "interface_dipole_eV": -1.2}, "standard_errors": {}, "definitions": {"electron_barrier_eV": "The substrate's conduction edge less the Fermi level.", "hole_barrier_eV": "The Fermi level less the substrate's valence edge.", "work_of_separation_J_per_m2": "The energy to part the interface into two relaxed slabs, with the film still strained.", "shortest_distance_across_A": "The shortest distance between an atom of the substrate and one of the film.", "interface_dipole_eV": "How far joining raises the film's levels against the substrate's, from where a common vacuum level puts them."}, "search": ["the learned potential PET-MAD, with D3's dispersion, relaxed 32 placings, and has a work of separation of 2.21 J/m² for this one", "ZnGeAs₂(101) is made neutral by a partly filled outer plane, and ends, before relaxing and in 2 cells of its face, in Zn, As at 0.6 Å, Zn at 1.3 Å, As₂ at 1.9 Å", "La ends, before relaxing and in one cell of its face, in La, La at 3.0 Å"], "other_endings": [], "bonding": "shortest distance across 2.82 Å (La–As, the film's atom first); contacts within 1.17 times their covalent radii and 0.7 Å of both atoms' shortest: La–As 17.7 per nm² at 2.82–3.41 Å, La–Zn 9.9 per nm² at 2.90–3.59 Å, La–Ge 6.4 per nm² at 2.98–3.56 Å", "structure": {"cell_A": [[11.31, 0.0, 0.0], [0.0, 12.516, 0.0], [0.0, 0.0, 50.4]], "symbols": "Zn As Zn As As Ge Ge As As Ge Ge As As Zn Zn As As Zn Zn As As Ge Ge As As Ge Ge As As Zn Zn As As Zn Zn As As Ge Ge As As Ge Ge As As Zn Zn As As Zn Zn As As Ge Ge As As Ge Ge As As Zn Zn As As Zn Zn As As Ge Ge As As Ge Ge As As Zn As Zn Zn As Zn As As Ge Ge As As Ge Ge As As Zn Zn As As Zn Zn As As Ge Ge As As Ge Ge As As Zn Zn As As Zn Zn As As Ge Ge As As Ge Ge As As Zn Zn As As Zn Zn As As Ge Ge As As Ge Ge As As Zn Zn As As Zn Zn As As Ge Ge As As Ge Ge As As Zn As Zn La La La La La La La La La La La La La La La La La La La La La La La La La La La La La La La La La La La La La La La La La La La La La La La La", "substrate_atoms": 160, "positions_from_the_learned_potential_A": [[0.07, 0.33, 8.01], [1.78, 1.78, 7.5], [0.45, 3.4, 8.73], [4.09, 11.47, 8.95], [1.59, 5.56, 8.86], [2.82, 0.98, 9.55], [0.31, 7.19, 10.06], [1.46, 9.24, 9.96], [4.26, 2.87, 10.22], [11.29, 11.01, 10.82], [2.86, 4.76, 10.8], [1.41, 0.39, 11.48], [4.17, 6.7, 11.53], [0.03, 2.29, 12.11], [2.75, 8.64, 12.03], [4.24, 10.44, 12.73], [1.43, 4.19, 12.72], [2.83, 12.32, 13.36], [0.0, 6.06, 13.36], [4.24, 1.69, 13.99], [1.41, 7.95, 13.99], [2.83, 3.57, 14.62], [0.0, 9.83, 14.62], [1.41, 11.72, 15.25], [4.24, 5.46, 15.25], [0.0, 1.08, 15.88], [2.83, 7.34, 15.88], [1.41, 2.97, 16.51], [4.24, 9.22, 16.51], [0.0, 4.85, 17.14], [2.83, 11.11, 17.14], [4.24, 0.48, 17.77], [1.42, 6.74, 17.77], [2.83, 2.36, 18.4], [0.0, 8.62, 18.4], [4.24, 4.25, 19.04], [1.41, 10.5, 19.04], [2.83, 6.13, 19.66], [0.0, 12.39, 19.66], [1.41, 1.75, 20.29], [4.24, 8.01, 20.29], [0.0, 3.64, 20.93], [2.83, 9.9, 20.93], [1.41, 5.52, 21.55], [4.24, 11.78, 21.55], [0.0, 7.41, 22.19], [2.83, 1.15, 22.19], [4.24, 3.03, 22.82], [1.42, 9.29, 22.82], [2.83, 4.92, 23.45], [0.0, 11.17, 23.45], [4.24, 6.8, 24.08], [1.41, 0.54, 24.08], [2.83, 8.68, 24.71], [0.0, 2.43, 24.71], [1.41, 4.31, 25.34], [4.24, 10.57, 25.34], [0.0, 6.19, 25.97], [2.83, 12.45, 25.97], [1.41, 8.08, 26.6], [4.24, 1.82, 26.6], [0.06, 9.98, 27.19], [2.85, 3.73, 27.23], [4.23, 5.64, 27.83], [1.53, 11.81, 27.88], [2.82, 7.48, 28.55], [0.07, 1.12, 28.39], [4.3, 9.4, 29.11], [1.35, 3.02, 29.04], [2.98, 11.35, 29.8], [11.16, 4.8, 29.7], [1.36, 6.52, 30.47], [4.33, 0.77, 30.61], [0.03, 8.57, 30.82], [2.49, 2.43, 31.12], [11.24, 11.86, 32.02], [5.87, 3.53, 32.79], [3.8, 4.48, 31.54], [3.37, 9.7, 33.09], [1.65, 10.19, 31.38], [5.73, 0.33, 8.01], [7.44, 1.78, 7.5], [6.1, 3.4, 8.73], [9.74, 11.47, 8.95], [7.25, 5.56, 8.86], [8.47, 0.98, 9.55], [5.96, 7.19, 10.06], [7.12, 9.24, 9.96], [9.92, 2.87, 10.22], [5.64, 11.01, 10.82], [8.52, 4.76, 10.8], [7.07, 0.39, 11.48], [9.82, 6.7, 11.53], [5.68, 2.29, 12.11], [8.4, 8.64, 12.03], [9.9, 10.44, 12.73], [7.09, 4.19, 12.72], [8.48, 12.32, 13.36], [5.66, 6.06, 13.36], [9.9, 1.69, 13.99], [7.07, 7.95, 13.99], [8.48, 3.57, 14.62], [5.66, 9.83, 14.62], [7.07, 11.72, 15.25], [9.89, 5.46, 15.25], [5.66, 1.08, 15.88], [8.48, 7.34, 15.88], [7.07, 2.97, 16.51], [9.9, 9.22, 16.51], [5.66, 4.85, 17.14], [8.48, 11.11, 17.14], [9.9, 0.48, 17.77], [7.07, 6.74, 17.77], [8.48, 2.36, 18.4], [5.66, 8.62, 18.4], [9.9, 4.25, 19.04], [7.07, 10.5, 19.04], [8.48, 6.13, 19.66], [5.66, 12.39, 19.66], [7.07, 1.75, 20.29], [9.89, 8.01, 20.29], [5.66, 3.64, 20.93], [8.48, 9.9, 20.93], [7.07, 5.52, 21.55], [9.9, 11.78, 21.55], [5.66, 7.41, 22.19], [8.48, 1.15, 22.19], [9.9, 3.03, 22.82], [7.07, 9.29, 22.82], [8.48, 4.92, 23.45], [5.66, 11.17, 23.45], [9.9, 6.8, 24.08], [7.07, 0.54, 24.08], [8.48, 8.68, 24.71], [5.66, 2.43, 24.71], [7.07, 4.31, 25.34], [9.89, 10.57, 25.34], [5.66, 6.19, 25.97], [8.48, 12.45, 25.97], [7.07, 8.08, 26.6], [9.9, 1.82, 26.6], [5.68, 9.98, 27.22], [8.44, 3.67, 27.24], [9.84, 5.56, 27.82], [7.06, 11.91, 27.86], [8.47, 7.44, 28.46], [5.63, 1.31, 28.56], [9.92, 9.27, 28.98], [6.96, 3.26, 29.14], [8.61, 11.23, 29.61], [5.48, 5.11, 29.84], [7.06, 6.95, 30.36], [9.99, 0.58, 30.31], [5.64, 8.89, 31.08], [7.79, 2.55, 31.32], [7.11, 10.92, 31.46], [9.62, 4.3, 31.71], [8.37, 6.43, 32.36], [9.95, 8.37, 32.82], [9.12, 10.99, 33.1], [0.34, 0.1, 42.9], [2.23, 1.25, 40.11], [0.53, 1.71, 36.51], [2.6, 0.15, 33.05], [0.34, 6.36, 42.9], [2.23, 7.51, 40.11], [0.48, 8.15, 37.25], [1.69, 7.36, 33.42], [9.76, 3.23, 42.9], [0.34, 4.38, 40.11], [9.97, 4.44, 37.33], [1.0, 4.27, 32.96], [7.88, 0.1, 42.9], [9.77, 1.25, 40.11], [7.73, 1.77, 36.88], [9.93, 1.52, 33.32], [9.76, 9.49, 42.9], [0.34, 10.64, 40.11], [9.39, 11.17, 36.62], [0.3, 10.25, 34.59], [7.88, 6.36, 42.9], [9.77, 7.51, 40.11], [7.55, 7.87, 37.1], [9.83, 6.77, 35.27], [5.99, 3.23, 42.9], [7.88, 4.38, 40.11], [6.21, 4.98, 37.12], [8.09, 4.11, 34.49], [4.11, 0.1, 42.9], [6.0, 1.25, 40.11], [4.09, 1.45, 36.9], [6.28, 0.61, 33.32], [5.99, 9.49, 42.9], [7.88, 10.64, 40.11], [6.24, 11.28, 37.32], [7.1, 9.09, 33.91], [4.11, 6.36, 42.9], [6.0, 7.51, 40.11], [4.08, 7.38, 37.05], [5.23, 6.6, 33.09], [2.22, 3.23, 42.9], [4.11, 4.38, 40.11], [1.96, 4.93, 36.85], [3.76, 3.68, 34.72], [2.22, 9.49, 42.9], [4.11, 10.64, 40.11], [1.84, 11.44, 37.46], [4.02, 10.1, 35.78]], "relaxed_positions_A": [[0.07, 0.33, 8.01], [1.78, 1.78, 7.5], [0.45, 3.4, 8.73], [4.09, 11.47, 8.95], [1.59, 5.56, 8.86], [2.82, 0.98, 9.55], [0.31, 7.19, 10.06], [1.46, 9.24, 9.96], [4.26, 2.87, 10.22], [11.29, 11.01, 10.82], [2.86, 4.76, 10.8], [1.41, 0.39, 11.48], [4.17, 6.7, 11.53], [0.03, 2.29, 12.11], [2.75, 8.64, 12.03], [4.24, 10.44, 12.73], [1.43, 4.19, 12.72], [2.83, 12.32, 13.36], [0.0, 6.06, 13.36], [4.24, 1.69, 13.99], [1.41, 7.95, 13.99], [2.83, 3.57, 14.62], [0.0, 9.83, 14.62], [1.41, 11.72, 15.25], [4.24, 5.46, 15.25], [0.0, 1.08, 15.88], [2.83, 7.34, 15.88], [1.41, 2.97, 16.51], [4.24, 9.22, 16.51], [0.0, 4.85, 17.14], [2.83, 11.11, 17.14], [4.24, 0.48, 17.77], [1.42, 6.74, 17.77], [2.83, 2.36, 18.4], [0.0, 8.62, 18.4], [4.24, 4.25, 19.04], [1.41, 10.5, 19.04], [2.83, 6.13, 19.66], [0.0, 12.39, 19.66], [1.41, 1.75, 20.29], [4.24, 8.01, 20.29], [0.0, 3.64, 20.93], [2.83, 9.9, 20.93], [1.41, 5.52, 21.55], [4.24, 11.78, 21.55], [0.0, 7.41, 22.19], [2.83, 1.15, 22.19], [4.24, 3.03, 22.82], [1.42, 9.29, 22.82], [2.83, 4.92, 23.45], [0.0, 11.17, 23.45], [4.24, 6.8, 24.08], [1.41, 0.54, 24.08], [2.83, 8.68, 24.71], [0.0, 2.43, 24.71], [1.41, 4.31, 25.34], [4.24, 10.57, 25.34], [0.0, 6.19, 25.97], [2.83, 12.45, 25.97], [1.41, 8.08, 26.6], [4.24, 1.82, 26.6], [0.06, 9.99, 27.19], [2.84, 3.74, 27.22], [4.22, 5.64, 27.83], [1.54, 11.81, 27.89], [2.81, 7.49, 28.56], [0.06, 1.1, 28.4], [4.3, 9.4, 29.12], [1.35, 3.02, 29.02], [3.0, 11.35, 29.8], [11.2, 4.82, 29.74], [1.39, 6.57, 30.47], [4.35, 0.75, 30.61], [0.01, 8.58, 30.76], [2.48, 2.35, 31.05], [11.24, 11.92, 32.08], [5.89, 3.55, 32.76], [3.78, 4.38, 31.54], [3.28, 9.59, 33.06], [1.62, 10.2, 31.36], [5.73, 0.33, 8.01], [7.44, 1.78, 7.5], [6.1, 3.4, 8.73], [9.74, 11.47, 8.95], [7.25, 5.56, 8.86], [8.47, 0.98, 9.55], [5.96, 7.19, 10.06], [7.12, 9.24, 9.96], [9.92, 2.87, 10.22], [5.64, 11.01, 10.82], [8.52, 4.76, 10.8], [7.07, 0.39, 11.48], [9.82, 6.7, 11.53], [5.68, 2.29, 12.11], [8.4, 8.64, 12.03], [9.9, 10.44, 12.73], [7.09, 4.19, 12.72], [8.48, 12.32, 13.36], [5.66, 6.06, 13.36], [9.9, 1.69, 13.99], [7.07, 7.95, 13.99], [8.48, 3.57, 14.62], [5.66, 9.83, 14.62], [7.07, 11.72, 15.25], [9.89, 5.46, 15.25], [5.66, 1.08, 15.88], [8.48, 7.34, 15.88], [7.07, 2.97, 16.51], [9.9, 9.22, 16.51], [5.66, 4.85, 17.14], [8.48, 11.11, 17.14], [9.9, 0.48, 17.77], [7.07, 6.74, 17.77], [8.48, 2.36, 18.4], [5.66, 8.62, 18.4], [9.9, 4.25, 19.04], [7.07, 10.5, 19.04], [8.48, 6.13, 19.66], [5.66, 12.39, 19.66], [7.07, 1.75, 20.29], [9.89, 8.01, 20.29], [5.66, 3.64, 20.93], [8.48, 9.9, 20.93], [7.07, 5.52, 21.55], [9.9, 11.78, 21.55], [5.66, 7.41, 22.19], [8.48, 1.15, 22.19], [9.9, 3.03, 22.82], [7.07, 9.29, 22.82], [8.48, 4.92, 23.45], [5.66, 11.17, 23.45], [9.9, 6.8, 24.08], [7.07, 0.54, 24.08], [8.48, 8.68, 24.71], [5.66, 2.43, 24.71], [7.07, 4.31, 25.34], [9.89, 10.57, 25.34], [5.66, 6.19, 25.97], [8.48, 12.45, 25.97], [7.07, 8.08, 26.6], [9.9, 1.82, 26.6], [5.69, 9.99, 27.22], [8.45, 3.68, 27.25], [9.87, 5.55, 27.85], [7.07, 11.92, 27.88], [8.47, 7.42, 28.45], [5.67, 1.33, 28.56], [9.87, 9.3, 28.96], [7.0, 3.27, 29.2], [8.61, 11.26, 29.66], [5.46, 5.08, 29.83], [7.02, 6.94, 30.35], [10.0, 0.6, 30.35], [5.66, 8.92, 31.09], [7.84, 2.59, 31.4], [7.1, 10.91, 31.51], [9.72, 4.35, 31.87], [8.31, 6.37, 32.36], [9.97, 8.37, 32.77], [9.13, 11.0, 33.16], [0.33, -0.53, 43.08], [2.22, 0.62, 40.29], [0.52, 1.6, 36.66], [2.64, 0.14, 33.09], [0.33, 5.72, 43.08], [2.22, 6.88, 40.29], [0.48, 7.89, 37.36], [1.68, 7.21, 33.47], [9.75, 2.6, 43.08], [0.34, 3.75, 40.29], [9.9, 4.49, 37.43], [1.13, 4.01, 33.13], [7.87, -0.53, 43.08], [9.76, 0.62, 40.29], [7.84, 1.56, 37.09], [9.91, 1.55, 33.47], [9.75, 8.85, 43.08], [0.34, 10.01, 40.29], [9.43, 11.08, 36.74], [0.35, 10.15, 34.56], [7.87, 5.72, 43.08], [9.76, 6.88, 40.29], [7.76, 7.94, 37.4], [9.98, 6.54, 35.04], [5.98, 2.6, 43.08], [7.88, 3.75, 40.29], [6.16, 4.8, 37.43], [7.95, 4.13, 34.65], [4.1, -0.53, 43.08], [5.99, 0.62, 40.29], [4.13, 1.34, 37.11], [6.31, 0.63, 33.39], [5.98, 8.85, 43.08], [7.88, 10.01, 40.29], [6.21, 11.1, 37.44], [7.19, 8.98, 33.92], [4.1, 5.72, 43.08], [5.99, 6.88, 40.29], [4.14, 7.42, 37.23], [5.19, 6.58, 32.95], [2.21, 2.6, 43.08], [4.11, 3.75, 40.29], [2.0, 4.75, 37.09], [3.84, 3.66, 34.79], [2.21, 8.85, 43.08], [4.11, 10.01, 40.29], [1.87, 11.1, 37.55], [4.05, 9.98, 35.75]], "largest_force_eV_per_A": 0.053}, "notes_on_the_results": {"warnings": ["ZnGeAs₂'s bare levels, and so the dipole, are those of its partly filled plane, and may be far from a real surface's. So may the line-up, where the crystals hardly bond.", "The joined cell has rearranged, moving an atom of Zn in ZnGeAs₂ by 2.5 Å and an atom of La in La by 1.7 Å, and another search could end elsewhere.", "The crystals have begun to react or mix, and the values include that. These atoms have lost at least half of their shortest bonds to their own crystal, and are bonded to the other: 1 Zn of ZnGeAs₂ (from As to La).", "In the joined cell, through much of the slab of La, some distances between neighbours have changed by about 0.6 Å beyond any strain, so it may no longer have the structure that is named."]}, "run_times": ["structure search with the learned potential PET-MAD and D3 (208 atoms): 587 s on 16 vCPUs (AMD EPYC).", "r²SCAN+rVV10 potentials and edges of a bulk crystal in our DFT code (8 atoms): 7 s on 16 vCPUs (Intel Xeon).", "HSE06 band edges of a bulk crystal in our DFT code (8 atoms): 28 s on 16 vCPUs (Intel Xeon).", "r²SCAN+rVV10 relaxation of a slab in our DFT code, 3 runs (160 to 208 atoms): 389 to 3,851 s each on 16 vCPUs (AMD EPYC, Intel Xeon).", "r²SCAN+rVV10 single point of a slab in our DFT code, 2 runs (160 to 208 atoms): 336 to 2,095 s each on 60 vCPUs (Intel Xeon).", "r²SCAN+rVV10 relaxation of a slab in our DFT code (48 atoms): 772 s on 16 vCPUs (AMD EPYC).", "r²SCAN+rVV10 single point of a slab in our DFT code (48 atoms): 319 s on 16 vCPUs (AMD EPYC)."]}